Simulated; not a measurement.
{"subject": "Diffusion of S along the coincidence interface of Cu(111) with two sheets of graphene", "series": ["Solutes and the host's own atoms diffusing along the coincidence interface of Cu(111) with two sheets of graphene, in which the moving element changes", "Diffusion of S along interfaces of Cu (fcc), in which the liner or cap changes"], "method": "Plane-wave PAW r²SCAN+rVV10, at a cutoff of 450 eV, with no spin–orbit coupling, zero-point energy, tunnelling or entropy. The periodic cell has 136 sites and one defect, 8.7 Å from its images. Its size is fixed, as are the atoms at its second interface, 15.5 Å away through the Cu and 6.6 Å on the other side. The sheets were kept from sliding as a whole. The perfect crystal's cell has 108 sites, and meshes that are about as dense. A learned potential proposed the defect's forms and the hops between them, some of several atoms at once, from 4.5 Å into the Cu, where heights are negative, to 1.0 Å beyond the interface. The guest wasn't tried on the sites of the C or inside that, where it may lie lower. An optimiser of ours then relaxed on r²SCAN+rVV10's forces the forms that might be lowest, and the forms and saddles of the lowest routes, aiming at 0.03 eV/Å, on 6 k-points and with a Gaussian smearing of 0.25 eV. Those runs had no spin. Hops in which atoms pass from site to site in a ring round the cell were left out. Each relaxed hop was traced from end to end, in steps that move no atom by more than about 1 Å, so a short one may have no points but its ends and its top. No frequencies were calculated. Each energy is a single point on 36 k-points, with a search for lower electronic states, extrapolated from a smearing of 0.15 eV. There the program solves a few k-points and interpolates to the rest, and the search's trials take a coarser mesh. The other methods are such single points on r²SCAN+rVV10's deciding structures, on 36 k-points, scaled to their own volume of Cu: rev-vdW-DF2 (390 eV, lengths × 1.0138) and RPBE+D4 (390 eV, lengths × 0.998). Lengths, charges and moments are r²SCAN+rVV10's. A route is a chain of hops that carries S on without end, at least partly along the named direction, and its migration barrier is its highest point over that defect's lowest form. A guest and its vacancy or extra atom travel together, within about half the cell's width, so routes on which they part are left out. Each activation energy counts from the lowest state in its own cell, so where the interface binds the mover it can have a higher one than the crystal and still carry more. An activation energy adds the cost of forming that defect from the lowest state of S in the same cell, with the host's atoms taken from or given to the perfect crystal.", "known_errors": "In random cases without a gap, a second search, twice as hard and on another potential, changed the easiest direction's value by 0.03 eV on average (2% of the mean value), and by over 0.1 eV in 4 of 32, and the other direction's by 0.02 eV on average (1% of the mean value), and by over 0.1 eV in 3 of 32. In tests, mostly of metals' grain boundaries, a new search in a cell of about twice the area changed the easiest direction's value by 0.15 eV on average (8% of the mean value), and by over 0.1 eV in 7 of 12, and the other direction's by 0.13 eV on average (6% of the mean value), and by over 0.1 eV in 3 of 11. One ordered boundary or interface at 0 K isn't a real one, which is more disordered and has many routes.", "lab_check": "This sort missed its lab check, of activation energies along wires' interfaces. Differences between liners or caps were off by 0.39 eV, or 128% of their measured size. Real liners and caps are often amorphous, and ours are crystals.", "clean_interface": {"method": "r²SCAN+rVV10", "surface_cells_of_wire_and_partner": [12, 13], "angle_between_their_shortest_lattice_vectors_deg": 16.1, "wire_strain_percent": 0, "partner_principal_strains_percent": [-1.5, -1.5], "wire_thickness_A": 15.5, "partner_thickness_A": 6.6, "wire_atoms_in_a_full_layer": 12, "wire_atoms_added_at_the_interface": 0, "wires_outer_layers": [{"atoms": 12, "spacing_from_the_partners_first_layer_A": 3.26}], "pairs_across_the_interface": {"Cu-C": {"shortest_A": 3.28}}, "work_of_separation_J_m2": 0.49, "work_of_parting_one_layer_within_the_wire_J_m2": 3.25, "found_by": "learned potentials' searches over translations and the number of the wire's atoms, with the lowest forms relaxed in r²SCAN+rVV10. The orientation and termination were chosen, and the interface was kept sharp."}, "in_the_perfect_crystal": [{"defect": "S on a site", "searched": {"PET-MAD": {"starts": 5, "forms": 1}, "r²SCAN+rVV10": {"forms": 1}}, "forms": [{"form": "A", "S": {"neighbours_A": {"Cu": [2.54, 2.54, 2.55, 2.55, 2.55, 2.55, 2.55, 2.55, 2.55, 2.55, 2.55, 2.55]}, "next_atom_beyond_those_A": 3.58, "Voronoi_volume_A3": 11.7, "from_the_nearest_Cu_site_A": 0.0, "Bader_charge_e": -0.74}, "over_the_lowest_form_eV": {"r²SCAN+rVV10": 0.0}}], "lowest_form_over_the_lowest_state_of_S_here_eV": {"r²SCAN+rVV10": 0.0, "rev-vdW-DF2": 0.0, "RPBE+D4": 0.0}}, {"defect": "S in place of Cu, with one Cu vacancy", "searched": {"PET-MAD": {"starts": 20, "forms": 5, "paths": 9}, "r²SCAN+rVV10": {"forms": 1, "paths": 2}}, "forms": [{"form": "A", "S": {"neighbours_A": {"Cu": [2.4, 2.4, 2.41, 2.41, 2.54, 2.56, 2.68, 2.68, 2.69, 2.69, 2.78]}, "next_atom_beyond_those_A": 3.39, "Voronoi_volume_A3": 12.8, "from_the_nearest_Cu_site_A": 0.26, "Bader_charge_e": -0.73}, "emptiest_Cu_site_before_it_was_emptied": {"neighbours_A": {"Cu": [2.52, 2.52, 2.52, 2.52, 2.52, 2.52, 2.52, 2.52, 2.52, 2.52, 2.52, 2.52]}, "next_atom_beyond_those_A": 3.56, "Voronoi_volume_A3": 11.3}, "nearest_atom_to_that_site_now_A": 2.25, "S_to_that_A": 2.25, "over_the_lowest_form_eV": {"r²SCAN+rVV10": 0.0}}], "lowest_form_over_the_lowest_state_of_S_here_eV": {"r²SCAN+rVV10": 0.83, "rev-vdW-DF2": 0.75, "RPBE+D4": 1.32}, "main_hops": [{"hop": 1, "between_forms": ["A", "A"], "atoms_that_move_A": [["S", 1.99]], "S_at_the_top": {"neighbours_A": {"Cu": [2.25, 2.25, 2.28, 2.28]}, "next_atom_beyond_those_A": 2.72, "Voronoi_volume_A3": 14.2, "Bader_charge_e": -0.7}, "top_over_its_two_ends_eV": {"r²SCAN+rVV10": [0.22, 0.22]}, "top_over_the_lowest_form_eV": {"r²SCAN+rVV10": 0.22}}, {"hop": 2, "between_forms": ["A", "A"], "atoms_that_move_A": [["Cu", 2.49]], "Cu_at_the_top": {"neighbours_A": {"S": [2.25], "Cu": [2.33, 2.35, 2.35, 2.73, 2.73, 2.73, 2.75]}, "next_atom_beyond_those_A": 3.27, "Voronoi_volume_A3": 14.3, "Bader_charge_e": 0.2}, "top_over_its_two_ends_eV": {"r²SCAN+rVV10": [0.77, 0.77]}, "top_over_the_lowest_form_eV": {"r²SCAN+rVV10": 0.77}}], "lowest_route_in_any_direction": {"hops_in_a_repeat": 4, "repeat_A": 2.52, "highest_hop": 2, "migration_barrier_eV": {"r²SCAN+rVV10": 0.77, "rev-vdW-DF2": 0.69, "RPBE+D4": 0.75}}}, {"defect": "S as an interstitial, or on a site beside an interstitial Cu atom", "not_calculated": "The learned potential put this defect's forms, and any routes that it found, over 1 eV above another's."}], "at_the_interface": [{"defect": "S on a site", "searched": {"PET-MAD": {"starts": 24, "forms": 8}, "r²SCAN+rVV10": {"forms": 4}}, "forms": [{"form": "A", "S": {"height_A": -1.48, "neighbours_A": {"Cu": [2.51, 2.51, 2.53, 2.54, 2.55, 2.55, 2.62, 2.62, 2.64]}, "next_atom_beyond_those_A": 3.2, "Voronoi_volume_A3": 14.8, "from_the_nearest_Cu_site_A": 0.14, "Bader_charge_e": -0.77}, "over_the_lowest_form_eV": {"r²SCAN+rVV10": 0.0}}], "lowest_form_over_the_lowest_state_of_S_here_eV": {"r²SCAN+rVV10": 0.0, "rev-vdW-DF2": 0.0, "RPBE+D4": 0.0}}, {"defect": "S in place of Cu, with one Cu vacancy", "searched": {"PET-MAD": {"starts": 216, "forms": 173, "paths": 305}, "r²SCAN+rVV10": {"forms": 27, "paths": 13, "further_tops_looked_at": 30}}, "forms": [{"form": "A", "S": {"height_A": -1.53, "neighbours_A": {"Cu": [2.41, 2.44, 2.51, 2.51, 2.54, 2.55, 2.62, 2.65]}, "next_atom_beyond_those_A": 3.23, "Voronoi_volume_A3": 15.7, "from_the_nearest_Cu_site_A": 0.17, "Bader_charge_e": -0.78}, "emptiest_Cu_site_before_it_was_emptied": {"height_A": -1.63, "neighbours_A": {"Cu": [2.5, 2.5, 2.5, 2.52, 2.52, 2.52, 2.52, 2.52, 2.52]}, "next_atom_beyond_those_A": 3.43, "Voronoi_volume_A3": 14.2}, "nearest_atom_to_that_site_now_A": 2.43, "S_to_that_A": 2.63, "over_the_lowest_form_eV": {"r²SCAN+rVV10": 0.0}}, {"form": "B", "S": {"height_A": -1.54, "neighbours_A": {"Cu": [2.41, 2.45, 2.51, 2.52, 2.53, 2.56, 2.61, 2.63]}, "next_atom_beyond_those_A": 3.34, "Voronoi_volume_A3": 15.7, "from_the_nearest_Cu_site_A": 0.16, "Bader_charge_e": -0.78}, "emptiest_Cu_site_before_it_was_emptied": {"height_A": -1.63, "neighbours_A": {"Cu": [2.5, 2.5, 2.5, 2.52, 2.52, 2.52, 2.52, 2.52, 2.52]}, "next_atom_beyond_those_A": 3.43, "Voronoi_volume_A3": 14.2}, "nearest_atom_to_that_site_now_A": 2.43, "S_to_that_A": 2.63, "over_the_lowest_form_eV": {"r²SCAN+rVV10": 0.01}}, {"form": "C", "S": {"height_A": -1.54, "neighbours_A": {"Cu": [2.41, 2.47, 2.5, 2.52, 2.55, 2.57, 2.57, 2.62]}, "next_atom_beyond_those_A": 3.29, "Voronoi_volume_A3": 15.7, "from_the_nearest_Cu_site_A": 0.16, "Bader_charge_e": -0.78}, "emptiest_Cu_site_before_it_was_emptied": {"height_A": -1.63, "neighbours_A": {"Cu": [2.5, 2.5, 2.5, 2.52, 2.52, 2.52, 2.52, 2.52, 2.52]}, "next_atom_beyond_those_A": 3.43, "Voronoi_volume_A3": 14.2}, "nearest_atom_to_that_site_now_A": 2.42, "S_to_that_A": 2.64, "over_the_lowest_form_eV": {"r²SCAN+rVV10": 0.01}}, {"form": "D", "S": {"height_A": -1.53, "neighbours_A": {"Cu": [2.4, 2.44, 2.51, 2.52, 2.53, 2.56, 2.62, 2.64]}, "next_atom_beyond_those_A": 3.34, "Voronoi_volume_A3": 15.7, "from_the_nearest_Cu_site_A": 0.17, "Bader_charge_e": -0.78}, "emptiest_Cu_site_before_it_was_emptied": {"height_A": -1.63, "neighbours_A": {"Cu": [2.5, 2.5, 2.5, 2.51, 2.52, 2.52, 2.52, 2.52, 2.52]}, "next_atom_beyond_those_A": 3.35, "Voronoi_volume_A3": 14.2}, "nearest_atom_to_that_site_now_A": 2.43, "S_to_that_A": 2.63, "over_the_lowest_form_eV": {"r²SCAN+rVV10": 0.01}}, {"form": "E", "S": {"height_A": -1.59, "neighbours_A": {"Cu": [2.46, 2.46, 2.49, 2.5, 2.54, 2.54, 2.55, 2.57]}, "next_atom_beyond_those_A": 3.41, "Voronoi_volume_A3": 15.0, "from_the_nearest_Cu_site_A": 0.05, "Bader_charge_e": -0.79}, "emptiest_Cu_site_before_it_was_emptied": {"height_A": -3.66, "neighbours_A": {"Cu": [2.5, 2.5, 2.5, 2.51, 2.51, 2.51, 2.52, 2.52, 2.52, 2.52, 2.52, 2.52]}, "next_atom_beyond_those_A": 3.55, "Voronoi_volume_A3": 11.2}, "nearest_atom_to_that_site_now_A": 2.39, "S_to_that_A": 2.54, "over_the_lowest_form_eV": {"r²SCAN+rVV10": 0.21}}], "lowest_form_over_the_lowest_state_of_S_here_eV": {"r²SCAN+rVV10": 0.53, "rev-vdW-DF2": 0.48, "RPBE+D4": 0.77}, "main_hops": [{"hop": 1, "between_forms": ["C", "D"], "atoms_that_move_A": [["S", 2.76]], "S_at_the_top": {"height_A": -1.53, "neighbours_A": {"Cu": [2.2, 2.26, 2.29]}, "next_atom_beyond_those_A": 2.79, "Voronoi_volume_A3": 18.4, "Bader_charge_e": -0.72}, "top_over_its_two_ends_eV": {"r²SCAN+rVV10": [0.41, 0.41]}, "top_over_the_lowest_form_eV": {"r²SCAN+rVV10": 0.43}}, {"hop": 2, "between_forms": ["one that isn't listed", "one that isn't listed"], "atoms_that_move_A": [["Cu", 2.34]], "Cu_at_the_top": {"height_A": -2.46, "neighbours_A": {"S": [2.29], "Cu": [2.36, 2.38, 2.39, 2.64, 2.74, 2.76, 2.8]}, "next_atom_beyond_those_A": 3.21, "Voronoi_volume_A3": 15.6, "Bader_charge_e": 0.17}, "top_over_the_lowest_form_eV": {"r²SCAN+rVV10": 0.49}}, {"hop": 3, "between_forms": ["B", "E"], "atoms_that_move_A": [["Cu", 2.32]], "Cu_at_the_top": {"height_A": -2.46, "neighbours_A": {"S": [2.29], "Cu": [2.36, 2.38, 2.39, 2.63, 2.75, 2.75, 2.81]}, "next_atom_beyond_those_A": 3.21, "Voronoi_volume_A3": 15.6, "Bader_charge_e": 0.17}, "top_over_its_two_ends_eV": {"r²SCAN+rVV10": [0.49, 0.28]}, "top_over_the_lowest_form_eV": {"r²SCAN+rVV10": 0.5}}, {"hop": 4, "between_forms": ["one that isn't listed", "one that isn't listed"], "atoms_that_move_A": [["Cu", 2.34]], "Cu_at_the_top": {"height_A": -2.47, "neighbours_A": {"S": [2.29], "Cu": [2.36, 2.37, 2.4, 2.65, 2.73, 2.77, 2.79]}, "next_atom_beyond_those_A": 3.22, "Voronoi_volume_A3": 15.6, "Bader_charge_e": 0.17}, "top_over_the_lowest_form_eV": {"r²SCAN+rVV10": 0.5}}, {"hop": 5, "between_forms": ["E", "D"], "atoms_that_move_A": [["Cu", 2.34]], "Cu_at_the_top": {"height_A": -2.46, "neighbours_A": {"S": [2.3], "Cu": [2.36, 2.38, 2.39, 2.64, 2.74, 2.76, 2.81]}, "next_atom_beyond_those_A": 3.22, "Voronoi_volume_A3": 15.6, "Bader_charge_e": 0.17}, "top_over_its_two_ends_eV": {"r²SCAN+rVV10": [0.29, 0.49]}, "top_over_the_lowest_form_eV": {"r²SCAN+rVV10": 0.51}}], "lowest_route_along_[-101]": {"hops_in_a_repeat": 22, "repeat_A": {"[-101]": 7.55, "[1-21]": 4.36}, "highest_hop": 5, "migration_barrier_eV": {"r²SCAN+rVV10": 0.51, "rev-vdW-DF2": 0.44, "RPBE+D4": 0.65}}, "lowest_route_along_[1-21]": {"hops_in_a_repeat": 22, "repeat_A": {"[-101]": 7.55, "[1-21]": 4.36}, "highest_hop": 5, "migration_barrier_eV": {"r²SCAN+rVV10": 0.51, "rev-vdW-DF2": 0.44, "RPBE+D4": 0.65}}}, {"defect": "S as an interstitial, or on a site beside an interstitial Cu atom", "searched": {"PET-MAD": {"starts": 144, "forms": 80, "paths": 1105}, "r²SCAN+rVV10": {"forms": 19, "paths": 6, "further_tops_looked_at": 41}}, "forms": [{"form": "A", "S": {"height_A": -0.54, "neighbours_A": {"Cu": [2.11, 2.12, 2.12]}, "next_atom_beyond_those_A": 2.85, "Voronoi_volume_A3": 14.9, "from_the_nearest_Cu_site_A": 1.8, "Bader_charge_e": -0.61}, "over_the_lowest_form_eV": {"r²SCAN+rVV10": 0.0}}, {"form": "B", "S": {"height_A": -0.55, "neighbours_A": {"Cu": [2.11, 2.12, 2.12]}, "next_atom_beyond_those_A": 2.68, "Voronoi_volume_A3": 15.0, "from_the_nearest_Cu_site_A": 1.78, "Bader_charge_e": -0.61}, "over_the_lowest_form_eV": {"r²SCAN+rVV10": 0.01}}, {"form": "C", "S": {"height_A": -0.55, "neighbours_A": {"Cu": [2.11, 2.12, 2.12]}, "next_atom_beyond_those_A": 2.6, "Voronoi_volume_A3": 15.1, "from_the_nearest_Cu_site_A": 1.79, "Bader_charge_e": -0.61}, "over_the_lowest_form_eV": {"r²SCAN+rVV10": 0.02}}, {"form": "D", "S": {"height_A": -0.55, "neighbours_A": {"Cu": [2.11, 2.12, 2.12]}, "next_atom_beyond_those_A": 2.66, "Voronoi_volume_A3": 15.0, "from_the_nearest_Cu_site_A": 1.78, "Bader_charge_e": -0.61}, "over_the_lowest_form_eV": {"r²SCAN+rVV10": 0.03}}, {"form": "E", "S": {"height_A": -0.55, "neighbours_A": {"Cu": [2.11, 2.12, 2.12]}, "next_atom_beyond_those_A": 2.6, "Voronoi_volume_A3": 15.1, "from_the_nearest_Cu_site_A": 1.79, "Bader_charge_e": -0.62}, "over_the_lowest_form_eV": {"r²SCAN+rVV10": 0.04}}], "lowest_form_over_the_lowest_state_of_S_here_eV": {"r²SCAN+rVV10": 0.83, "rev-vdW-DF2": 0.62, "RPBE+D4": 1.07}, "main_hops": [{"hop": 1, "between_forms": ["D", "E"], "atoms_that_move_A": [["S", 2.52]], "S_at_the_top": {"height_A": -0.54, "neighbours_A": {"Cu": [2.09, 2.1, 2.18]}, "next_atom_beyond_those_A": 2.74, "Voronoi_volume_A3": 14.9, "Bader_charge_e": -0.62}, "top_over_its_two_ends_eV": {"r²SCAN+rVV10": [0.12, 0.1]}, "top_over_the_lowest_form_eV": {"r²SCAN+rVV10": 0.14}}, {"hop": 2, "between_forms": ["C", "D"], "atoms_that_move_A": [["S", 2.51]], "S_at_the_top": {"height_A": -0.54, "neighbours_A": {"Cu": [2.09, 2.1, 2.17]}, "next_atom_beyond_those_A": 2.62, "Voronoi_volume_A3": 14.9, "Bader_charge_e": -0.62}, "top_over_its_two_ends_eV": {"r²SCAN+rVV10": [0.14, 0.13]}, "top_over_the_lowest_form_eV": {"r²SCAN+rVV10": 0.16}}], "lowest_route_along_[-101]": {"hops_in_a_repeat": 4, "repeat_A": {"[-101]": 7.55, "[1-21]": 4.36}, "highest_hop": 2, "migration_barrier_eV": {"r²SCAN+rVV10": 0.16, "rev-vdW-DF2": 0.16, "RPBE+D4": 0.18}}, "lowest_route_along_[1-21]": {"hops_in_a_repeat": 4, "repeat_A": {"[-101]": 7.55, "[1-21]": 4.36}, "highest_hop": 2, "migration_barrier_eV": {"r²SCAN+rVV10": 0.16, "rev-vdW-DF2": 0.16, "RPBE+D4": 0.18}}}], "result": {"in the perfect crystal": {"carried_in_r²SCAN+rVV10_by": "S in place of Cu, with one Cu vacancy", "activation_energy_eV": {"r²SCAN+rVV10": 1.59, "rev-vdW-DF2": 1.43, "RPBE+D4": 2.06}}, "along [-101]": {"carried_in_r²SCAN+rVV10_by": "S as an interstitial, or on a site beside an interstitial Cu atom", "activation_energy_eV": {"r²SCAN+rVV10": 0.99, "rev-vdW-DF2": 0.78, "RPBE+D4": 1.24}}, "along [1-21]": {"carried_in_r²SCAN+rVV10_by": "S as an interstitial, or on a site beside an interstitial Cu atom", "activation_energy_eV": {"r²SCAN+rVV10": 0.99, "rev-vdW-DF2": 0.78, "RPBE+D4": 1.24}}, "segregation_energy_eV_negative_if_bound": {"r²SCAN+rVV10": -1.52, "rev-vdW-DF2": -1.26, "RPBE+D4": -1.45}, "easiest_top_over_the_lowest_state_in_the_perfect_crystal_eV": {"r²SCAN+rVV10": -0.53, "rev-vdW-DF2": -0.48, "RPBE+D4": -0.2}, "easiest_direction_less_the_perfect_crystal_eV": {"r²SCAN+rVV10": -0.61, "rev-vdW-DF2": -0.66, "RPBE+D4": -0.82}, "agreement": "The methods agree on the sign. In r²SCAN+rVV10, rev-vdW-DF2 and RPBE+D4 the activation energy is lower along the interface. They span 0.21 eV, or 26% of the largest.", "with_the_segregation_energy_counted": {"about": "That difference plus the segregation energy is the change in the activation energy of the flux of S, while it's dilute and in equilibrium with the perfect crystal. A strongly bound one soon fills its sites, and then gains less.", "easiest_direction_less_the_perfect_crystal_eV": {"r²SCAN+rVV10": -2.12, "rev-vdW-DF2": -1.92, "RPBE+D4": -2.27}, "agreement": "The methods agree on the sign. In r²SCAN+rVV10, rev-vdW-DF2 and RPBE+D4 that flux has a lower activation energy along the interface. They span 0.35 eV, or 15% of the largest."}, "log10_rates": {"about": "The common logarithm of (kT/h) exp(−E/kT), per second, with that activation energy as E. The prefactor is assumed, and entropies and correlation are left out, so it may be off by a few powers of ten.", "at_100_C": {"easiest direction": {"r²SCAN+rVV10": -0.5, "rev-vdW-DF2": 2.4, "RPBE+D4": -3.9, "spread": 6.3}, "perfect crystal": {"r²SCAN+rVV10": -8.6, "rev-vdW-DF2": -6.4, "RPBE+D4": -14.9, "spread": 8.5}}, "at_400_C": {"easiest direction": {"r²SCAN+rVV10": 5.7, "rev-vdW-DF2": 7.3, "RPBE+D4": 3.9, "spread": 3.4}, "perfect crystal": {"r²SCAN+rVV10": 1.2, "rev-vdW-DF2": 2.4, "RPBE+D4": -2.3, "spread": 4.7}}}}, "structures": {"of": "S as an interstitial, or on a site beside an interstitial Cu atom, at the interface, relaxed in r²SCAN+rVV10", "cell_A": [[7.5521, 4.3602, 0.0], [-7.5521, 4.3602, 0.0], [0.0, 0.0, 22.0995]], "interface_at_z_A": 11.05, "symbols": "C C C C C C C C C C C C C C C C C C C C C C C C C C Cu Cu Cu Cu Cu Cu Cu Cu Cu Cu Cu Cu C C C C C C C C C C C C C C C C C C C C C C C C C C Cu Cu Cu Cu Cu Cu Cu Cu Cu Cu Cu Cu Cu Cu Cu Cu Cu Cu Cu Cu Cu Cu Cu Cu Cu Cu Cu Cu Cu Cu Cu Cu Cu Cu Cu Cu Cu Cu Cu Cu Cu Cu Cu Cu Cu Cu Cu Cu Cu Cu Cu Cu Cu Cu Cu Cu Cu Cu Cu Cu Cu Cu Cu Cu Cu Cu Cu Cu Cu Cu Cu Cu S", "lowest_form_A": [[5.22, 5.0, 16.0], [4.83, 3.66, 16.0], [2.9, 5.67, 15.99], [2.51, 4.33, 15.99], [3.48, 3.32, 15.99], [3.09, 1.98, 15.99], [0.57, 6.34, 15.98], [0.19, 5.0, 15.98], [1.15, 3.99, 15.98], [0.77, 2.65, 15.99], [1.73, 1.64, 15.99], [1.35, 0.3, 15.99], [5.8, 2.65, 15.99], [5.41, 1.31, 15.99], [6.38, 0.3, 15.98], [6.0, -1.04, 15.99], [6.96, -2.05, 15.99], [6.58, -3.39, 16.0], [7.54, 4.33, 15.99], [7.16, 2.98, 15.99], [4.06, 0.97, 15.99], [3.67, -0.37, 15.99], [4.64, -1.38, 15.99], [4.25, 6.0, 16.0], [2.32, -0.7, 15.99], [1.93, 6.67, 15.99], [3.96, 5.72, 19.25], [2.7, -0.82, 19.25], [0.18, 7.9, 19.25], [6.48, -3.0, 19.25], [5.22, -0.82, 19.25], [1.45, 1.36, 19.25], [0.19, 3.54, 19.26], [6.48, 1.36, 19.26], [3.96, 1.36, 19.25], [2.7, 3.54, 19.25], [1.44, 5.73, 19.26], [5.22, 3.54, 19.25], [5.21, 5.01, 12.76], [3.85, 4.67, 12.8], [2.88, 5.68, 12.86], [1.54, 5.34, 13.0], [3.47, 3.33, 12.8], [2.11, 3.0, 12.85], [0.56, 6.35, 13.0], [6.76, 1.66, 13.0], [1.15, 4.0, 13.0], [7.34, -0.7, 13.0], [1.72, 1.66, 12.78], [0.37, 1.32, 12.79], [5.79, 2.66, 12.86], [4.44, 2.32, 12.79], [6.37, 0.31, 13.0], [5.02, -0.02, 12.85], [6.95, -2.03, 12.86], [5.6, -2.37, 12.8], [7.53, 4.34, 12.79], [6.18, 4.0, 12.79], [4.05, 0.98, 12.78], [2.69, 0.65, 12.75], [4.63, -1.36, 12.8], [3.27, -1.7, 12.8], [2.3, -0.7, 12.79], [0.95, 7.69, 12.85], [5.22, 5.0, 21.26], [3.96, -1.54, 21.26], [1.44, 7.18, 21.26], [0.18, 0.64, 21.26], [6.48, -1.54, 21.26], [2.7, 0.64, 21.26], [1.44, 2.81, 21.26], [0.18, 5.0, 21.26], [5.22, 0.64, 21.26], [3.96, 2.82, 21.26], [2.7, 5.0, 21.26], [6.48, 2.82, 21.26], [6.48, 4.27, 1.19], [5.23, -2.27, 1.19], [2.71, 6.46, 1.19], [1.45, -0.09, 1.19], [0.19, 2.09, 1.19], [3.97, -0.09, 1.19], [2.7, 2.09, 1.19], [1.45, 4.27, 1.18], [6.48, -0.09, 1.18], [5.22, 2.1, 1.19], [3.96, 4.27, 1.19], [0.19, 6.45, 1.18], [0.19, 7.9, 3.21], [6.48, -3.0, 3.22], [3.97, 5.73, 3.22], [2.71, -0.81, 3.22], [1.45, 1.36, 3.22], [5.23, -0.81, 3.21], [3.96, 1.37, 3.22], [2.7, 3.55, 3.21], [0.19, 3.54, 3.2], [6.48, 1.37, 3.2], [5.22, 3.55, 3.22], [1.45, 5.73, 3.2], [1.45, 7.18, 5.24], [0.19, 0.61, 5.25], [5.22, 5.0, 5.29], [3.99, -1.53, 5.25], [2.7, 0.64, 5.29], [6.49, -1.55, 5.24], [5.22, 0.65, 5.24], [3.94, 2.83, 5.25], [1.44, 2.81, 5.24], [0.19, 5.0, 5.21], [6.47, 2.82, 5.23], [2.71, 5.01, 5.23], [2.76, 6.49, 7.24], [1.45, -0.13, 7.31], [6.47, 4.23, 7.3], [5.26, -2.25, 7.3], [4.0, -0.06, 7.31], [0.19, 2.03, 7.24], [6.49, -0.08, 7.24], [5.17, 2.12, 7.24], [2.67, 2.11, 7.31], [1.44, 4.27, 7.23], [0.19, 6.45, 7.23], [3.93, 4.3, 7.3], [4.03, 5.76, 9.33], [2.77, -0.78, 9.34], [0.19, 7.88, 9.34], [6.48, -3.07, 9.33], [5.24, -0.8, 9.33], [1.45, 1.29, 9.34], [0.19, 3.35, 9.19], [6.31, 1.46, 9.19], [3.9, 1.4, 9.34], [2.69, 3.56, 9.34], [1.63, 5.83, 9.18], [5.16, 3.58, 9.33], [0.2, 5.01, 10.51]], "top_of_the_easiest_route_A": [[5.22, 5.0, 16.0], [4.83, 3.66, 16.0], [2.9, 5.67, 15.99], [2.51, 4.33, 15.99], [3.48, 3.32, 15.99], [3.09, 1.98, 15.99], [0.57, 6.34, 15.98], [0.19, 5.0, 15.98], [1.15, 3.99, 15.98], [0.77, 2.65, 15.99], [1.73, 1.64, 15.99], [1.35, 0.3, 15.99], [5.8, 2.65, 15.99], [5.41, 1.31, 15.99], [6.38, 0.3, 15.98], [6.0, -1.04, 15.99], [6.96, -2.05, 15.99], [6.58, -3.39, 16.0], [7.54, 4.33, 15.99], [7.16, 2.98, 15.99], [4.06, 0.97, 15.99], [3.67, -0.37, 15.99], [4.64, -1.38, 15.99], [4.25, 6.0, 16.0], [2.32, -0.7, 15.99], [1.93, 6.67, 15.99], [3.96, 5.72, 19.25], [2.7, -0.82, 19.25], [0.18, 7.9, 19.25], [6.48, -3.0, 19.25], [5.22, -0.82, 19.25], [1.45, 1.36, 19.25], [0.19, 3.54, 19.26], [6.48, 1.36, 19.26], [3.96, 1.36, 19.25], [2.7, 3.54, 19.25], [1.44, 5.73, 19.26], [5.22, 3.54, 19.25], [5.23, 4.99, 13.03], [3.88, 4.66, 12.94], [2.91, 5.67, 12.88], [1.56, 5.33, 12.77], [3.49, 3.32, 12.81], [2.13, 2.99, 12.77], [0.58, 6.34, 12.75], [6.78, 1.64, 12.75], [1.16, 3.99, 12.77], [7.36, -0.7, 12.84], [1.74, 1.64, 12.76], [0.39, 1.31, 12.85], [5.81, 2.65, 12.8], [4.46, 2.31, 12.79], [6.39, 0.3, 12.82], [5.04, -0.03, 12.89], [6.98, -2.04, 12.96], [5.62, -2.38, 13.09], [7.55, 4.33, 12.83], [6.2, 3.99, 12.89], [4.07, 0.97, 12.79], [2.71, 0.64, 12.77], [4.65, -1.37, 13.02], [3.3, -1.71, 12.92], [2.33, -0.7, 12.8], [0.97, 7.68, 12.76], [5.22, 5.0, 21.25], [3.96, -1.54, 21.26], [1.44, 7.18, 21.26], [0.18, 0.64, 21.26], [6.48, -1.54, 21.26], [2.7, 0.64, 21.26], [1.44, 2.82, 21.26], [0.18, 5.0, 21.26], [5.22, 0.64, 21.26], [3.96, 2.81, 21.26], [2.7, 5.0, 21.26], [6.48, 2.82, 21.26], [6.48, 4.27, 1.18], [5.22, -2.27, 1.18], [2.7, 6.45, 1.18], [1.44, -0.09, 1.19], [0.19, 2.09, 1.18], [3.96, -0.09, 1.18], [2.71, 2.09, 1.19], [1.45, 4.27, 1.19], [6.48, -0.09, 1.18], [5.22, 2.09, 1.19], [3.96, 4.27, 1.18], [0.18, 6.45, 1.19], [0.17, 7.9, 3.21], [6.48, -2.99, 3.21], [3.96, 5.73, 3.21], [2.7, -0.82, 3.22], [1.44, 1.37, 3.22], [5.22, -0.82, 3.22], [3.96, 1.35, 3.22], [2.71, 3.54, 3.21], [0.19, 3.54, 3.22], [6.48, 1.36, 3.22], [5.22, 3.54, 3.21], [1.44, 5.73, 3.22], [1.42, 7.19, 5.24], [0.18, 0.64, 5.24], [5.22, 5.0, 5.23], [3.96, -1.54, 5.24], [2.69, 0.63, 5.26], [6.48, -1.54, 5.25], [5.22, 0.63, 5.26], [3.96, 2.79, 5.24], [1.46, 2.83, 5.24], [0.19, 5.0, 5.26], [6.46, 2.8, 5.24], [2.7, 5.0, 5.23], [2.65, 6.47, 7.22], [1.42, -0.08, 7.3], [6.48, 4.25, 7.24], [5.22, -2.28, 7.27], [3.96, -0.09, 7.29], [0.23, 2.11, 7.24], [6.48, -0.09, 7.29], [5.22, 2.09, 7.31], [2.72, 2.08, 7.28], [1.46, 4.28, 7.3], [0.16, 6.45, 7.28], [3.96, 4.24, 7.23], [3.69, 5.63, 9.15], [2.69, -0.82, 9.31], [0.22, 7.85, 9.32], [6.72, -3.07, 9.19], [5.23, -0.73, 9.31], [1.54, 1.33, 9.33], [0.2, 3.54, 9.32], [6.45, 1.4, 9.34], [3.98, 1.39, 9.34], [2.66, 3.48, 9.32], [1.34, 5.7, 9.33], [5.22, 3.59, 9.32], [5.18, 6.19, 10.51]]}, "run_times": ["r²SCAN+rVV10 stresses of the perfect crystal, for its lattice, in the DFT code (1 atoms): 5 s on 16 vCPUs (AMD EPYC).", "search for forms and paths on the learned potential PET-MAD, 22 runs (107 to 137 atoms): 2 to 2,432 s each on 8 vCPUs (AMD EPYC, Intel Xeon).", "search for forms and paths on the learned potential PET-MAD, 2 runs (135 to 137 atoms): 1,772 to 5,067 s each on 16 vCPUs (AMD EPYC, Intel Xeon).", "force constants on the learned potential PET-MAD, from which DFT's optimiser starts, 19 runs (135 to 137 atoms): 37 to 263 s each on 8 vCPUs (AMD EPYC, Intel Xeon).", "r²SCAN+rVV10 relaxations of forms, paths and saddles in the DFT code, 24 runs (135 to 137 atoms): 22 to 300 s each on one H100.", "r²SCAN+rVV10 single point, with a search for lower electronic states, in the DFT code, 21 runs (107 to 137 atoms): 33 to 42 s each on one H100.", "rev-vdW-DF2 stresses of the perfect crystal, for its lattice, in the DFT code (1 atoms): 6 s on 16 vCPUs (AMD EPYC).", "rev-vdW-DF2 single point, with a search for lower electronic states, in the DFT code, 9 runs (135 to 137 atoms): 21 to 40 s each on one H100.", "RPBE+D4 stresses of the perfect crystal, for its lattice, in the DFT code (1 atoms): 6 s on 16 vCPUs (AMD EPYC).", "RPBE+D4 single point, with a search for lower electronic states, in the DFT code, 9 runs (135 to 137 atoms): 21 to 37 s each on one H100.", "r²SCAN+rVV10 single point, with a search for lower electronic states, in the DFT code, 2 runs (108 to 136 atoms): 32 to 34 s each on one H200.", "rev-vdW-DF2 single point, with a search for lower electronic states, in the DFT code (136 atoms): 27 s on one H200.", "RPBE+D4 single point, with a search for lower electronic states, in the DFT code (136 atoms): 23 s on one H200.", "r²SCAN+rVV10 relaxations of forms, paths and saddles in the DFT code, 4 runs (107 to 108 atoms): 211 to 337 s each on 8 vCPUs (AMD EPYC 9755).", "r²SCAN+rVV10 single point, with a search for lower electronic states, in the DFT code (108 atoms): 430 s on 16 vCPUs (AMD EPYC).", "rev-vdW-DF2 single point, with a search for lower electronic states, in the DFT code, 4 runs (107 to 108 atoms): 473 to 658 s each on 8 vCPUs (AMD EPYC, AMD EPYC 9755, Intel Xeon 6975P-C).", "RPBE+D4 single point, with a search for lower electronic states, in the DFT code, 4 runs (107 to 108 atoms): 356 to 609 s each on 8 vCPUs (AMD EPYC, AMD EPYC 9755)."]}